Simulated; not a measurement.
{"formula": "RaPtO3", "space_group": "P6_3mc", "property": "orbital make-up of the electronic states", "method": {"name": "r²SCAN, with Löwdin's projections of the states", "program": "our DFT code", "known_error": "In our tests on 61 crystals, our DFT code and VASP agreed within 0.05 eV on a centre and 1 point on a share nine times in ten, but another choice of orbitals often changes a share by 10 to 60% of itself, and typically moves a centre by 0.1 eV, or by 0.3 for an early metal's d and 0.7 for a metal's p."}, "notes": ["Our DFT code projects the states on free atoms' orbitals, made orthogonal by Löwdin's method, and our own script averages over energy, so counts and shares are approximate.", "A shell's centre is the mean energy of the middle 80% of its filled states, over all its element's atoms, and its marks are the means around their 10% and 90% points. Its count includes its share of the bonds, so a formally empty shell has one too.", "What a shell has below the lowest energy that is counted, as in the 2s bands of N, O and F, is left out, so its count can be short.", "Energies are from the valence-band top, and states are counted down to −12 eV. A shell may have gaps between its marks, so its centre is a mean and needn't be a level. Weight in a distant band can pull a mark far out, and the centre too.", "The shares of the highest filled and the lowest empty state are means over any states that are degenerate with them. Those within 0.3 eV can differ, since a flatter band nearby can outweigh that state.", "The rest of the states lies in shells that aren't named, such as most elements' outer s, or in no orbital, as between the atoms. Most metals' empty p shells aren't projected on, so their neighbours' counts and shares take in part of that weight.", "The empty d shell of Ra is projected on for the shares, and not for the counts.", "The d shell of Ra is wide enough to take in part of the neighbours' states, so its weight in the filled states can be too high.", "These states are calculated without spin–orbit coupling, which would split Pt 5d.", "The remaining notes are on the crystal's structure and ground state.", "Nearly all the compounds of Ra from which the hull is built are copies of like elements' compounds, so a missing competing phase is likelier than usual.", "In our tests on compounds of Rh, Ir, Pd, Pt or Au with oxygen or a halogen, the gap in r²SCAN was typically 30 to 50% narrower than HSE06's, which may itself be too wide.", "With spin–orbit coupling a gap in r²SCAN is usually too narrow, so it needn't be nearer the real one than the gap without."], "values": {"filled_shells": {"Pt 5d": {"electrons_per_atom": 7.7, "centre_eV": -3.88, "lower_mark_eV": -6.5, "upper_mark_eV": -0.6}, "O 2p": {"electrons_per_atom": 5.0, "centre_eV": -3.36, "lower_mark_eV": -6.3, "upper_mark_eV": -1.0}}, "shares_within_0.3_eV_of_the_valence_band_top_percent": {"O 2p": 54, "Pt 5d": 41, "Ra 6d": 3, "the rest": 2}, "shares_within_0.3_eV_of_the_conduction_band_bottom_percent": {"Pt 5d": 44, "O 2p": 38, "Ra 6d": 7, "the rest": 11}, "shares_of_the_highest_filled_state_percent": {"O 2p": 59, "Pt 5d": 37, "Ra 6d": 2, "the rest": 2}, "shares_of_the_lowest_empty_state_percent": {"Pt 5d": 43, "O 2p": 36, "Ra 6d": 8, "the rest": 12}}, "structure": {"cell": {"a": 5.837, "c": 5.558}, "sites": [["Ra", "2b", "1/3", "2/3", 0], ["Pt", "2a", 0, 0, 0.1377], ["O", "6c", 0.1472, 0.8528, 0.3866]], "relaxed_in": "r²SCAN", "starting_structure": "a guess, made by putting other elements into another crystal's structure, with its cell estimated from like compounds, by learned potentials and a fit to DFT's volumes"}, "ground_state": {"method": "r²SCAN", "program": "our DFT code", "energy_above_hull_meV_per_atom": 0, "magnetic_order": "none"}, "run_times": {"this_property": ["Our DFT code, r²SCAN single point with density of states, 2 runs (10 atoms, 5×5×5 k-mesh, 1,210-point k-mesh for the density of states): 24 to 27 s each on 16 vCPUs (Intel Xeon).", "Of these, the runs added for the analysis of the shells (methods run: r²SCAN) used 6.4 vCPU-minutes.", "Of these, the runs added for the analysis of the band edges (methods run: r²SCAN) used 7.2 vCPU-minutes.", "A calculation may also rest on runs that weren't added for it."]}}